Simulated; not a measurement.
{"formula": "Ce2Ni3AuSn4", "space_group": "P-4m2", "property": "a calculation that gave no result", "of": {"calculation": "a vacancy", "settings": {"element": "Au"}}, "method": {"name": "a vacancy, for the crystal as relaxed in r²SCAN", "program": "dft"}, "notes": ["The remaining notes are on the crystal's structure and ground state.", "r²SCAN leaves the 4f electron of trivalent Ce at the Fermi level, which can make an insulator a metal. A partly filled 4f shell has several states in r²SCAN, and a calculation can end in one that is up to 0.1 eV per atom above the lowest.", "r²SCAN can give a metal moments that are too large, or that the real one lacks, and can choose the wrong order."], "structure": {"cell": {"a": 4.49, "c": 10.326}, "sites": [["Ce", "2g", 0, 0.5, 0.2484], ["Ni", "1a", 0, 0, 0], ["Ni", "2g", 0, 0.5, 0.619], ["Au", "1b", 0.5, 0.5, 0], ["Sn", "1c", 0.5, 0.5, 0.5], ["Sn", "1d", 0, 0, 0.5], ["Sn", "2g", 0, 0.5, 0.8591]], "relaxed_in": "r²SCAN", "starting_structure": "a guess, made by putting other elements into a known structure and scaling its cell"}, "ground_state": {"method": "r²SCAN", "program": "dft", "energy_above_hull_meV_per_atom": 30, "magnetic_order": "antiferromagnetic"}, "notes_on_the_results": {"notes": ["The calculation didn't finish."]}, "run_times": {"this_calculation": ["The learned potential PET-OMat, relaxations of a supercell with a vacancy (79 atoms, 1 defect position): 55 s on 16 vCPUs (Intel Xeon).", "r²SCAN relaxation in a fixed cell, with its SCF unconverged, 2 runs (79 atoms, 16 k-points, spin-polarised): 2.6 to 3.9 h each on 16 vCPUs (Intel Xeon).", "r²SCAN relaxation in a fixed cell, out of memory (79 atoms, 16 k-points, spin-polarised): 4 s on 32 vCPUs (Intel Xeon).", "r²SCAN single point, 2 runs (20 atoms, spin-polarised): 88 s (64 k-points) and 10 min (500 k-points) on 16 vCPUs (AMD EPYC).", "Together these used 108 vCPU-hours."]}}